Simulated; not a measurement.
{"property": "cleavage with guests", "host": "Cu", "host_structure": "fcc", "plane": "(1 1 1)", "guest": "Ta on Cu sites", "coverage": "4.52 per nm², which is 1 in 4 of the plane's own cells", "series": ["The cleavage of fcc Cu on (1 1 1), with guests on Cu sites, 1 in 4 cells", "The cleavage of fcc Cu on (1 1 1), with Ta on Cu sites"], "definition": "The guests lie in an ordered sheet at the cut. The work of separation is the energy to part the crystal at a cut, per unit area, and so is the sum of the two new faces' energies. The rigid one moves the two sides apart with no atom relaxed, and the traction is its slope with the opening. The relaxed work's change for each guest is the guest's energy on the new face less that in the crystal, which is the segregation energy in Rice and Wang's theory of embrittlement. A negative one weakens the crystal. The number of guests is fixed, as in a fast fracture, and every cell is neutral. The relaxed work takes them from their lowest form in the crystal to their lowest on a face, and the rigid one parts the crystal as it has relaxed around them. The rigid values are those of one cut. The cut one layer further along, or one that leaves the guests on the other half, can be weaker. Other defects of the same atoms in the crystal, such as an interstitial guest beside a vacancy, weren't searched, and may be lower. The z axis is the plane's normal, so a slab's upper face is (1 1 1).", "method": "r²SCAN in VASP 6.6.1 (a patched build), on 28 sites that are 14.4 Å thick, in a cell of 5.05 × 5.05 Å at 60°, with about 12.5 Å of vacuum once they're apart. The learned potential PET-MAD ranked the plane's cuts, of which r²SCAN's lowest was taken, and searched the clean faces for a reconstruction in this cell. It then relaxed the guest from the faces' outermost Cu sites, and from each sort of Cu site in the crystal, in 22 relaxations. r²SCAN relaxed the lowest forms, and every value and structure here is DFT's. In the crystal the plane's lattice and the cell's lean were held, and its height relaxed on the coarser mesh, so the traction at no opening isn't quite zero. Moments were tried with the guest in the crystal and on a face. Proposed forms in which a layer peels off, or a whole dense plane of a clean face slides onto other sites, were left out, since in a metastable crystal they begin another phase. The slab's middle, with 4 of its atoms, was held as in the crystal. The rest was relaxed on 36 k-points, and the energy is on 108 k-points, with Methfessel–Paxton smearing of 0.3 eV and, where its faces differ, a dipole correction. A relaxation had that only if the slab has a gap and its two vacuum levels differ by over 1 eV. The closed cell has the same points in the plane, and its cut was opened by lengthening its third vector, with fewer points along that as it opens, which can move the curve's tail by up to 3% of the work. All values are from plane waves to 600 eV and the PAW datasets Cu_GW and Ta_sv_GW. Stresses were corrected for the basis's Pulay stress. The clean cells were run without spin. PBEsol, RPBE and r²SCAN+rVV10 repeated the key energies, and the traction at r²SCAN's peak, as single points on its structures, strained to their own lattices, but for r²SCAN+rVV10, which is on r²SCAN's. The other functionals had the starting moments of r²SCAN's magnetic states, and tried no others. Bader's charges are from critic2. Neighbours are listed out to 3.08 Å, or to 1.22 times the nearest one's distance if that is more, and gaps are those on the k-mesh. There is no spin–orbit coupling, zero-point motion or temperature.", "known_errors": "On the cases calculated so far, the main method missed its check against published measurements, most of them taken from abstracts or at second hand: against solutes' measured enthalpies of segregation to elements' surfaces, the sign was right in 63 of 69. The size was off by 85% (0.33 eV) at the median of 30, and typically 1.7 times the measured one, and the order was right in 87% of the pairs whose measurements differ by over 30%. In a few tests, a finer k-mesh, a thicker slab or single points in a second code, our DFT code, moved a guest's change in the relaxed work by about 0.01 eV, or under 1% of its cell's work. A harder search of 9 random cases moved none by over 0.01 eV. Those forms are included, but a face, or a guest on a site, may have a lower one too. The changes in the rigid work and the traction depend far more on the guest's form, and on how it lies to the cut: with N in AlN, two equally low forms give the first as 0.0 and −1.0 eV. ", "change_in_the_relaxed_work_eV_per_guest": {"r2SCAN": 0.07, "PBEsol": 0.1, "RPBE": 0.33, "r2SCAN+rVV10": 0.08}, "agreement_on_that_change": "The methods agree on the sign. They span 0.26 eV, or 179% of their mean size.", "change_in_the_relaxed_work_percent": {"r2SCAN": 1.7, "PBEsol": 2.1, "RPBE": 10.3, "r2SCAN+rVV10": 1.6}, "change_in_the_rigid_work_eV_per_guest": {"r2SCAN": 0.12, "PBEsol": 0.13, "RPBE": 0.34, "r2SCAN+rVV10": 0.13}, "change_in_the_peak_traction_percent": {"r2SCAN": 3.5, "PBEsol": 3.1, "RPBE": 8.9, "r2SCAN+rVV10": 3.2}, "agreement_on_the_traction's_change": "The methods agree on the sign. They span 5.8 percentage points, or 124% of their mean size.", "relaxed_work_of_separation_J_per_m2": {"with_guests": {"r2SCAN": 3.2, "PBEsol": 3.36, "RPBE": 2.45, "r2SCAN+rVV10": 3.78}, "clean": {"r2SCAN": 3.14, "PBEsol": 3.29, "RPBE": 2.22, "r2SCAN+rVV10": 3.72}}, "peak_traction_GPa": {"with_guests": {"r2SCAN": 23.0, "PBEsol": 24.5, "RPBE": 18.9, "r2SCAN+rVV10": 24.8}, "clean": {"r2SCAN": 22.2, "PBEsol": 23.7, "RPBE": 17.3, "r2SCAN+rVV10": 24.0}}, "cut": {"bonds_broken_in_the_cell": "12 Cu–Cu of 2.53 Å", "outermost_atoms": "4 Cu on both faces", "gap_between_its_atomic_planes_ang": 2.06}, "perfect_crystal_r2SCAN": {"space_group": "Fm-3m (225)", "conventional_cell_to_which_the_indices_refer": {"a_ang": 3.573}, "atoms": [{"element": "Cu", "neighbours_ang": "12 Cu at 2.527", "bader_charge_e": 0.0}]}, "guest_in_the_crystal_r2SCAN": {"distance_from_the_cut's_middle_ang": 1.09, "neighbours_ang": "6 Cu at 2.527, 6 Cu at 2.625", "bader_charge_e": 1.1, "expansion_along_the_normal_ang": 0.21, "starts_on_the_coarser_mesh": [{"start": "one of the search's", "ended": "as the one given"}], "structure": {"cell_ang": [[5.053, 0.0, 0.0], [2.527, 4.376, 0.0], [-2.527, -1.459, 14.652]], "atoms_ang": ["Cu 1.263 0.729 1.050", "Cu 2.520 1.455 3.171", "Cu 3.790 2.188 5.236", "Cu 5.049 2.915 7.310", "Cu 6.317 3.647 9.347", "Cu 7.567 4.369 11.434", "Cu 2.513 2.925 1.125", "Cu 3.790 3.654 3.171", "Cu 5.049 4.379 5.249", "Cu 6.317 5.111 7.310", "Cu 7.574 5.839 9.388", "Cu 8.844 6.580 11.434", "Cu 10.107 7.294 13.606", "Cu 3.790 0.714 1.125", "Cu 5.060 1.455 3.171", "Cu 6.317 2.183 5.249", "Cu 7.584 2.915 7.310", "Cu 8.844 3.640 9.388", "Cu 10.120 4.369 11.434", "Cu 11.370 5.106 13.606", "Cu 5.067 2.925 1.125", "Cu 6.317 3.647 3.212", "Cu 7.584 4.379 5.249", "Cu 8.844 5.106 7.323", "Cu 10.113 5.839 9.388", "Cu 11.370 6.565 11.509", "Cu 12.634 7.294 13.606", "Ta 8.844 5.106 13.606"]}}, "guest_on_a_face_r2SCAN": {"face": "upper", "height_over_the_host's_outermost_atom_ang": 0.15, "neighbours_ang": "6 Cu at 2.531, 3 Cu at 2.658", "bader_charge_e": 0.98, "work_function_eV": {"upper_face": 4.37, "lower_face": 4.85}, "starts_on_the_coarser_mesh": [{"start": "one of the search's", "ended": "as the one given"}], "structure": {"cell_ang": [[5.053, 0.0, 0.0], [2.527, 4.376, 0.0], [0.0, 0.0, 24.9]], "atoms_ang": ["Cu 1.263 0.728 6.292", "Cu 2.526 1.457 8.336", "Cu 3.790 2.187 10.381", "Cu 5.054 2.916 12.439", "Cu 6.317 3.646 14.501", "Cu 7.587 4.379 16.568", "Cu 2.527 2.916 6.293", "Cu 3.790 3.646 8.336", "Cu 5.055 4.374 10.384", "Cu 6.317 5.104 12.439", "Cu 7.578 5.835 14.500", "Cu 8.844 6.555 16.568", "Cu 10.097 7.298 18.648", "Cu 3.790 0.728 6.293", "Cu 5.054 1.457 8.336", "Cu 6.317 2.189 10.384", "Cu 7.580 2.916 12.439", "Cu 8.844 3.643 14.500", "Cu 10.100 4.379 16.568", "Cu 11.370 5.093 18.648", "Cu 5.053 2.916 6.293", "Cu 6.317 3.646 8.331", "Cu 7.578 4.374 10.384", "Cu 8.844 5.104 12.439", "Cu 10.110 5.835 14.500", "Cu 11.370 6.563 16.568", "Cu 12.643 7.298 18.648", "Ta 8.844 5.104 18.795"]}}, "clean_slab_r2SCAN": {"work_function_eV": 4.85, "largest_move_from_the_crystal's_sites_ang": 0.03}, "rigid_opening_with_guests_r2SCAN": {"columns": ["opening_ang", "energy_J_per_m2", "traction_GPa"], "rows": ["0 | 0.0 | 0.48", "0.25 | 0.288 | 19.1", "0.45 | 0.719 | 23.0", "0.49 | 0.81 | 23.0", "0.65 | 1.172 | 22.1", "0.9 | 1.681 | 18.6", "1.4 | 2.412 | 10.9", "2.2 | 2.966 | 3.79", "apart | 3.233 | –"]}, "rigid_opening_clean_r2SCAN": {"columns": ["opening_ang", "energy_J_per_m2", "traction_GPa"], "rows": ["0 | 0.0 | -0.19", "0.25 | 0.274 | 18.7", "0.45 | 0.694 | 22.2", "0.65 | 1.133 | 21.2", "0.9 | 1.622 | 17.8", "1.4 | 2.318 | 10.5", "2.2 | 2.866 | 4.09", "apart | 3.148 | –"]}, "run_times": ["r²SCAN relaxation of the crystal, in VASP (1 atoms): 227 s on 16 vCPUs (AMD EPYC).", "a search of cuts and their faces on the learned potential PET-MAD (7 atoms): 66 s on 16 vCPUs (Intel Xeon).", "r²SCAN relaxation of a slab, in VASP (7 atoms): 104 s on 16 vCPUs (AMD EPYC).", "r²SCAN relaxation of a slab, from a shake, in VASP (7 atoms): 236 s on 16 vCPUs (AMD EPYC).", "a search of faces in a wider cell on the learned potential PET-MAD (28 atoms): 185 s on 16 vCPUs (AMD EPYC).", "r²SCAN relaxation of a slab, in VASP, 2 runs (28 atoms): 208 to 1,014 s each on 32 vCPUs (AMD EPYC).", "r²SCAN relaxation of a slab, from a shake, in VASP (28 atoms): 1,334 s on 32 vCPUs (AMD EPYC).", "a search of a guest's sites on the learned potential PET-MAD (28 atoms): 90 s on 16 vCPUs (AMD EPYC).", "r²SCAN single point of the closed cell, in VASP, 3 runs (28 atoms): 262 to 1,177 s each on 32 vCPUs (AMD EPYC, Intel Xeon).", "r²SCAN single point of a slab, in VASP, 4 runs (28 atoms): 342 to 1,396 s each on 32 vCPUs (AMD EPYC).", "r²SCAN single point of a partly opened cut, in VASP, 13 runs (28 atoms): 322 to 605 s each on 32 vCPUs (AMD EPYC, Intel Xeon).", "PBEsol relaxation of the crystal, in VASP (1 atoms): 38 s on 16 vCPUs (AMD EPYC).", "PBEsol single point of the closed cell, in VASP, 2 runs (28 atoms): 480 to 557 s each on 32 vCPUs (AMD EPYC).", "PBEsol single point of a slab, in VASP, 4 runs (28 atoms): 281 to 644 s each on 32 vCPUs (AMD EPYC).", "PBEsol single point of a partly opened cut, in VASP, 2 runs (28 atoms): 206 to 382 s each on 32 vCPUs (AMD EPYC).", "RPBE relaxation of the crystal, in VASP (1 atoms): 43 s on 16 vCPUs (AMD EPYC).", "RPBE single point of the closed cell, in VASP, 2 runs (28 atoms): 441 to 494 s each on 32 vCPUs (AMD EPYC, Intel Xeon).", "RPBE single point of a slab, in VASP, 4 runs (28 atoms): 289 to 596 s each on 32 vCPUs (AMD EPYC, Intel Xeon).", "RPBE single point of a partly opened cut, in VASP, 2 runs (28 atoms): 268 to 578 s each on 32 vCPUs (AMD EPYC, Intel Xeon).", "r²SCAN+rVV10 single point of the closed cell, in VASP, 2 runs (28 atoms): 937 to 982 s each on 32 vCPUs (AMD EPYC).", "r²SCAN+rVV10 single point of a slab, in VASP, 4 runs (28 atoms): 476 to 684 s each on 32 vCPUs (AMD EPYC, Intel Xeon).", "r²SCAN+rVV10 single point of a partly opened cut, in VASP, 2 runs (28 atoms): 475 to 743 s each on 32 vCPUs (AMD EPYC).", "r²SCAN trial of moments, in VASP, 2 runs (28 atoms): 691 to 1,109 s each on 32 vCPUs (AMD EPYC, Intel Xeon).", "r²SCAN relaxation of the crystal with its guest, in VASP (28 atoms): 975 s on 32 vCPUs (AMD EPYC)."]}